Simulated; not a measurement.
{"formula": "FrBaSbS4", "space_group": "P2_1/m", "property": "band gap", "method": {"name": "HSE06, without phonons or spin–orbit coupling, but for the values that name the coupling", "program": "dft", "known_error": "In our tests on 150 semiconductors to which it gave 1 to 4 eV, HSE06 missed the measured gap by 0.3 eV on average, and was up to about 1 eV too narrow in ionic ones."}, "notes": ["The change that spin–orbit coupling makes to the gap is from HSE06 made self-consistent with it.", "The remaining notes are on the crystal's structure and ground state.", "Nearly all the compounds of Fr from which the hull is built are copies of like elements' compounds, so a missing competing phase is likelier than usual."], "values": {"band_gap_eV": 3.1, "gap_type": "direct", "valence_top_at": "Γ", "conduction_bottom_at": "Γ", "least_direct_gap_eV": 3.1, "band_gap_with_spin_orbit_eV": 3.09, "least_direct_gap_with_spin_orbit_eV": 3.09}, "structure": {"cell": {"a": 7.105, "b": 7.119, "c": 9.741, "beta": 108.53}, "sites": [["Fr", "2e", 0.2066, 0.25, 0.4274], ["Ba", "2e", 0.2685, 0.25, 0.9544], ["Sb", "2e", 0.6961, 0.25, 0.8077], ["S", "2e", 0.879, 0.25, 0.0554], ["S", "2e", 0.9012, 0.25, 0.6634], ["S", "4f", 0.5152, 0.0097, 0.2333]], "relaxed_in": "r²SCAN+rVV10", "starting_structure": "a guess, made by putting other elements into another crystal's structure, with its cell estimated from like compounds, by learned potentials and a fit to DFT's volumes"}, "ground_state": {"method": "r²SCAN+rVV10", "program": "dft", "energy_above_hull_meV_per_atom": 0, "band_gap_eV": 2.41, "band_gap_with_spin_orbit_eV": 2.4, "magnetic_order": "none"}, "run_times": {"this_property": ["HSE06 single point with band energies (14 atoms, 24 k-points, bands at 6 k-points): 22 s on 32 vCPUs (Intel Xeon).", "HSE06 single point (14 atoms, 12 k-points): 8 s on 16 vCPUs (AMD EPYC).", "HSE06+SOC single point (14 atoms, 12 k-points): 7.8 min on 32 vCPUs (Intel Xeon).", "Together these used 4.4 vCPU-hours."]}}